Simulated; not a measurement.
{"series": "Diffusion of Ge along interfaces of Cu (fcc)", "what_changes": "the liner or cap", "about": "These values are gathered from the members' own records, and the series may have further members that aren't given here. A pair of members is compared in the methods that have both. The methods disagree on it if two put it in opposite orders, each by more than any stated margin, and it's otherwise too close to tell if one is within that margin. Signs are counted likewise. A percentage is null where the mean size is within the margin. Agreement between methods doesn't show that they're right.", "quantities": [{"quantity": "activation energy in the easiest direction, in eV", "methods_and_checks": ["r²SCAN forms and saddles in the DFT code, from a learned potential's search, with the other methods as single points on those structures, scaled to their own lattices. They're at 0 K, with one defect in a small periodic cell. Each activation energy counts from the lowest state in its own cell, so an interface that binds the mover can have a higher one than the crystal and still carry more. H, B, C, N and O were made to travel only as interstitials. Guests weren't tried inside the liner or cap. This sort missed its lab check, of activation energies along wires' interfaces. Differences between liners or caps were off by 0.39 eV, or 128% of their measured size. Real liners and caps are often amorphous, and ours are crystals."], "members": [{"member": "coincidence interface of Cu(111) with N-terminated TiN(111)", "r²SCAN": 1.18, "PBEsol": 1.26, "RPBE": 0.82}, {"member": "coincidence interface of Cu(111) with N-terminated WC-type TaN(0001)", "r²SCAN": 1.23, "PBEsol": 1.36, "RPBE": 0.83}, {"member": "coincidence interface of Cu(111) with Ru(0001)", "note": "This cell has three times the area of our usual one for this interface, in which a defect can join its own image, so other movers' values in that one aren't strictly comparable.", "r²SCAN": 1.46, "PBEsol": 1.57, "RPBE": 1.31}, {"member": "coincidence interface of Cu(111) with Si-terminated 3C-SiC(111)", "r²SCAN": 1.89, "PBEsol": 1.94, "RPBE": 1.62}, {"member": "coincidence interface of Cu(111) with Ta-terminated WC-type TaN(0001)", "note": "For Ge in place of Cu, with one Cu vacancy, at the interface: in this narrow cell it can travel through its periodic image, by a closed row of displaced atoms or by leaving a part of itself behind, which is no lone defect's route. Such forms, and the hops whose proposed paths do so, were set aside. ", "r²SCAN": 1.08, "PBEsol": 1.16, "RPBE": 0.87}, {"member": "coincidence interface of Cu(111) with Ti-terminated TiN(111)", "note": "For Ge as an interstitial, or on a site beside an interstitial Cu atom, at the interface: in this narrow cell its displaced atoms can form a row that closes on its own image, which is no lone defect. Such forms were set aside, with the hops whose proposed paths pass them, though one such form lies 2.16 eV lower in r²SCAN, at the relaxations' settings. ", "r²SCAN": 1.43, "PBEsol": 1.53, "RPBE": 1.29}, {"member": "coincidence interface of Cu(111) with β-Si3N4(0001)", "note": "For Ge as an interstitial, or on a site beside an interstitial Cu atom, at the interface: in this narrow cell it can travel through its periodic image, by a closed row of displaced atoms or by leaving a part of itself behind, which is no lone defect's route. Such forms, and the hops whose proposed paths do so, were set aside. ", "r²SCAN": 1.61, "PBEsol": 1.75, "RPBE": 1.45}], "agreement": {"margin": 0.05, "all methods": {"on_each_member's_sign": {"agree": 7, "disagree": 0}, "on_each_pair's_order": {"agree": 17, "disagree": 0, "too_close_to_tell": 4}}, "PBEsol against r²SCAN": {"on_each_member's_sign": {"agree": 7, "disagree": 0}, "on_each_pair's_order": {"agree": 19, "disagree": 0, "too_close_to_tell": 2}, "mean_difference": 0.0986, "mean_absolute_difference_as_percent_of_the_mean_size": 7.0, "mean_absolute_difference_in_changes_between_members_as_percent_of_their_mean_size": 11.4}, "RPBE against r²SCAN": {"on_each_member's_sign": {"agree": 7, "disagree": 0}, "on_each_pair's_order": {"agree": 17, "disagree": 0, "too_close_to_tell": 4}, "mean_difference": -0.241, "mean_absolute_difference_as_percent_of_the_mean_size": 17.1, "mean_absolute_difference_in_changes_between_members_as_percent_of_their_mean_size": 37.2}}}, {"quantity": "segregation energy of the lowest state, in eV (negative where it's bound)", "methods_and_checks": ["r²SCAN forms and saddles in the DFT code, from a learned potential's search, with the other methods as single points on those structures, scaled to their own lattices. They're at 0 K, with one defect in a small periodic cell. Each activation energy counts from the lowest state in its own cell, so an interface that binds the mover can have a higher one than the crystal and still carry more. H, B, C, N and O were made to travel only as interstitials. Guests weren't tried inside the liner or cap. This sort missed its lab check, of activation energies along wires' interfaces. Differences between liners or caps were off by 0.39 eV, or 128% of their measured size. Real liners and caps are often amorphous, and ours are crystals."], "members": [{"member": "coincidence interface of Cu(111) with N-terminated TiN(111)", "r²SCAN": 0.06, "PBEsol": 0.03, "RPBE": 0.0}, {"member": "coincidence interface of Cu(111) with N-terminated WC-type TaN(0001)", "r²SCAN": -0.02, "PBEsol": -0.05, "RPBE": -0.05}, {"member": "coincidence interface of Cu(111) with Ru(0001)", "note": "This cell has three times the area of our usual one for this interface, in which a defect can join its own image, so other movers' values in that one aren't strictly comparable.", "r²SCAN": -0.42, "PBEsol": -0.4, "RPBE": -0.42}, {"member": "coincidence interface of Cu(111) with Si-terminated 3C-SiC(111)", "r²SCAN": -0.45, "PBEsol": -0.33, "RPBE": -0.39}, {"member": "coincidence interface of Cu(111) with Ta-terminated WC-type TaN(0001)", "note": "For Ge in place of Cu, with one Cu vacancy, at the interface: in this narrow cell it can travel through its periodic image, by a closed row of displaced atoms or by leaving a part of itself behind, which is no lone defect's route. Such forms, and the hops whose proposed paths do so, were set aside. ", "r²SCAN": -0.44, "PBEsol": -0.38, "RPBE": -0.4}, {"member": "coincidence interface of Cu(111) with Ti-terminated TiN(111)", "note": "For Ge as an interstitial, or on a site beside an interstitial Cu atom, at the interface: in this narrow cell its displaced atoms can form a row that closes on its own image, which is no lone defect. Such forms were set aside, with the hops whose proposed paths pass them, though one such form lies 2.16 eV lower in r²SCAN, at the relaxations' settings. ", "r²SCAN": -0.57, "PBEsol": -0.54, "RPBE": -0.51}, {"member": "coincidence interface of Cu(111) with β-Si3N4(0001)", "note": "For Ge as an interstitial, or on a site beside an interstitial Cu atom, at the interface: in this narrow cell it can travel through its periodic image, by a closed row of displaced atoms or by leaving a part of itself behind, which is no lone defect's route. Such forms, and the hops whose proposed paths do so, were set aside. ", "r²SCAN": -0.3, "PBEsol": -0.29, "RPBE": -0.26}], "agreement": {"margin": 0.05, "all methods": {"on_each_member's_sign": {"agree": 5, "disagree": 0, "too_close_to_tell": 2}, "on_each_pair's_order": {"agree": 16, "disagree": 0, "too_close_to_tell": 5}}, "PBEsol against r²SCAN": {"on_each_member's_sign": {"agree": 5, "disagree": 0, "too_close_to_tell": 2}, "on_each_pair's_order": {"agree": 17, "disagree": 0, "too_close_to_tell": 4}, "mean_difference": 0.0257, "mean_absolute_difference_as_percent_of_the_mean_size": 13.3, "mean_absolute_difference_in_changes_between_members_as_percent_of_their_mean_size": 22.5}, "RPBE against r²SCAN": {"on_each_member's_sign": {"agree": 5, "disagree": 0, "too_close_to_tell": 2}, "on_each_pair's_order": {"agree": 17, "disagree": 0, "too_close_to_tell": 4}, "mean_difference": 0.0157, "mean_absolute_difference_as_percent_of_the_mean_size": 12.8, "mean_absolute_difference_in_changes_between_members_as_percent_of_their_mean_size": 20.1}}}, {"quantity": "activation energy in the easiest direction less the perfect crystal's, in eV", "methods_and_checks": ["r²SCAN forms and saddles in the DFT code, from a learned potential's search, with the other methods as single points on those structures, scaled to their own lattices. They're at 0 K, with one defect in a small periodic cell. Each activation energy counts from the lowest state in its own cell, so an interface that binds the mover can have a higher one than the crystal and still carry more. H, B, C, N and O were made to travel only as interstitials. Guests weren't tried inside the liner or cap. This sort missed its lab check, of activation energies along wires' interfaces. Differences between liners or caps were off by 0.39 eV, or 128% of their measured size. Real liners and caps are often amorphous, and ours are crystals."], "members": [{"member": "coincidence interface of Cu(111) with N-terminated TiN(111)", "r²SCAN": -0.57, "PBEsol": -0.62, "RPBE": -0.69}, {"member": "coincidence interface of Cu(111) with N-terminated WC-type TaN(0001)", "r²SCAN": -0.52, "PBEsol": -0.52, "RPBE": -0.69}, {"member": "coincidence interface of Cu(111) with Ru(0001)", "note": "This cell has three times the area of our usual one for this interface, in which a defect can join its own image, so other movers' values in that one aren't strictly comparable.", "r²SCAN": -0.29, "PBEsol": -0.3, "RPBE": -0.21}, {"member": "coincidence interface of Cu(111) with Si-terminated 3C-SiC(111)", "r²SCAN": 0.14, "PBEsol": 0.06, "RPBE": 0.1}, {"member": "coincidence interface of Cu(111) with Ta-terminated WC-type TaN(0001)", "note": "For Ge in place of Cu, with one Cu vacancy, at the interface: in this narrow cell it can travel through its periodic image, by a closed row of displaced atoms or by leaving a part of itself behind, which is no lone defect's route. Such forms, and the hops whose proposed paths do so, were set aside. "}, {"member": "coincidence interface of Cu(111) with Ti-terminated TiN(111)", "note": "For Ge as an interstitial, or on a site beside an interstitial Cu atom, at the interface: in this narrow cell its displaced atoms can form a row that closes on its own image, which is no lone defect. Such forms were set aside, with the hops whose proposed paths pass them, though one such form lies 2.16 eV lower in r²SCAN, at the relaxations' settings. "}, {"member": "coincidence interface of Cu(111) with β-Si3N4(0001)", "note": "For Ge as an interstitial, or on a site beside an interstitial Cu atom, at the interface: in this narrow cell it can travel through its periodic image, by a closed row of displaced atoms or by leaving a part of itself behind, which is no lone defect's route. Such forms, and the hops whose proposed paths do so, were set aside. ", "r²SCAN": -0.14, "PBEsol": -0.13, "RPBE": -0.07}]}, {"quantity": "activation energy of that mover's dilute flux in the easiest direction less the perfect crystal's, in eV (with the segregation energy counted)", "methods_and_checks": ["r²SCAN forms and saddles in the DFT code, from a learned potential's search, with the other methods as single points on those structures, scaled to their own lattices. They're at 0 K, with one defect in a small periodic cell. Each activation energy counts from the lowest state in its own cell, so an interface that binds the mover can have a higher one than the crystal and still carry more. H, B, C, N and O were made to travel only as interstitials. Guests weren't tried inside the liner or cap. This sort missed its lab check, of activation energies along wires' interfaces. Differences between liners or caps were off by 0.39 eV, or 128% of their measured size. Real liners and caps are often amorphous, and ours are crystals."], "members": [{"member": "coincidence interface of Cu(111) with N-terminated TiN(111)", "r²SCAN": -0.51, "PBEsol": -0.59, "RPBE": -0.69}, {"member": "coincidence interface of Cu(111) with N-terminated WC-type TaN(0001)", "r²SCAN": -0.54, "PBEsol": -0.57}, {"member": "coincidence interface of Cu(111) with Ru(0001)", "note": "This cell has three times the area of our usual one for this interface, in which a defect can join its own image, so other movers' values in that one aren't strictly comparable.", "r²SCAN": -0.71, "PBEsol": -0.71, "RPBE": -0.63}, {"member": "coincidence interface of Cu(111) with Si-terminated 3C-SiC(111)", "r²SCAN": -0.31, "PBEsol": -0.27, "RPBE": -0.29}, {"member": "coincidence interface of Cu(111) with Ta-terminated WC-type TaN(0001)", "note": "For Ge in place of Cu, with one Cu vacancy, at the interface: in this narrow cell it can travel through its periodic image, by a closed row of displaced atoms or by leaving a part of itself behind, which is no lone defect's route. Such forms, and the hops whose proposed paths do so, were set aside. ", "r²SCAN": -1.12, "PBEsol": -1.1, "RPBE": -1.05}, {"member": "coincidence interface of Cu(111) with Ti-terminated TiN(111)", "note": "For Ge as an interstitial, or on a site beside an interstitial Cu atom, at the interface: in this narrow cell its displaced atoms can form a row that closes on its own image, which is no lone defect. Such forms were set aside, with the hops whose proposed paths pass them, though one such form lies 2.16 eV lower in r²SCAN, at the relaxations' settings. "}, {"member": "coincidence interface of Cu(111) with β-Si3N4(0001)", "note": "For Ge as an interstitial, or on a site beside an interstitial Cu atom, at the interface: in this narrow cell it can travel through its periodic image, by a closed row of displaced atoms or by leaving a part of itself behind, which is no lone defect's route. Such forms, and the hops whose proposed paths do so, were set aside. ", "r²SCAN": -0.43, "PBEsol": -0.42}]}]}